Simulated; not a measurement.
{"material": "F-43m BN(110) on Fm-3m GeTe(110)", "family": "junctions of semiconductors and insulators", "design": {"substrate": "GeTe Fm-3m", "film": "BN F-43m", "fit": 1}, "method": "One abrupt interface between two stoichiometric slabs in vacuum, at 0 K, with the film strained to the substrate. Indices are on the axes of each space group's standard setting. Each crystal was relaxed beforehand in r²SCAN+rVV10 in VASP. The learned potential PET-MAD ranked its faces and endings, and with D3 chose the arrangement, and but for magnetic metals and some other magnets set the film's thinning and inner displacements and each slab's far face, which DFT holds as they are. r²SCAN+rVV10 in our DFT code (PAW, 480 eV, dipole correction) relaxed up to 6 Å on each side of the interface, and the same atoms of each slab alone, for up to three pairs of endings. The values are those of the pair with the highest work of separation less the cost of its two cuts, which is the potential's less what the bare slabs gain in DFT. Band edges are those of the unstrained bulk crystals in HSE06, plus any spin–orbit shift from r²SCAN in VASP, lined up by the atoms' potentials in each slab's middle, and followed to the interface along any field there.", "check_against_measurements": {"summary": "The valence offsets were compared with published measurements on 103 pairs, whatever face was measured, and the conduction offsets on 40, many of them derived from measured gaps. They were 0.91 and 0.93 eV off (root mean square). Half of the valence offsets were within 0.38 eV, but 19 missed by over 1 eV, and the worst by 3.9 eV. Sorted afterwards, those with a face that is said to be made neutral by a partly filled plane, or with a warning of a field, did no better than predicting no change, and those with a gap of over 6 eV were about 1.2 eV off. The work and the dipole are unchecked. About a fifth of the library was added after this comparison: most of its magnets, ordered alloys and semimetals, every crystal of over 24 atoms, and those with Pr, Nd or a noble gas.", "properties": {"valence offset": {"bar": "missed, with a mean error in a change of 0.92 eV, against a bar of 0.35 and 1.76 for predicting no change", "least_change_taken_as_resolved": "0.95 eV"}, "conduction offset": {"bar": "missed, with a mean error in a change of 0.70 eV, against a bar of 0.35 and 1.42 for predicting no change", "least_change_taken_as_resolved": "0.95 eV"}}}, "known_limit": "Our DFT code often warns that a k-mesh, which is shifted off Γ, lacks the crystal's symmetry. For 107 bulk crystals with that warning, the HSE06 gaps were within 0.1 eV of VASP's. Its effect on the slabs is untested.", "warnings": ["Spin–orbit coupling may close or invert GeTe's gap, which these edges don't allow for, so they may be out by a few tenths of an eV.", "Nothing tests how far the two crystals would react in time, or whether this interface could be grown. Other faces, endings or oxygen contents can give very different values."], "substrate": {"formula": "GeTe", "space_group": "Fm-3m", "lattice_lengths_A": [5.945, 5.945, 5.945], "face": "(110)", "cells_in_the_ending": 1, "outer_planes_before_relaxing": "GeTe, GeTe at 2.1 Å", "on_the_relaxed_bare_face": "each element's outermost atom lies at a depth of 0.0 Å for Te and 0.3 Å for Ge", "hse06_gap_eV": 0.28, "r2scan_rvv10_gap_without_spin_orbit_coupling_eV": 0.12, "spin_orbit_coupling_included": true, "bare_ionisation_energy_eV": 4.54, "bare_electron_affinity_eV": 4.26}, "film": {"formula": "BN", "space_group": "F-43m", "lattice_lengths_A": [3.611, 3.611, 3.611], "face": "(110)", "cells_in_the_ending": 1, "outer_planes_before_relaxing": "BN, BN at 1.3 Å, BN at 2.6 Å", "on_the_relaxed_bare_face": "each element's outermost atom lies at a depth of 0.0 Å for N and 0.2 Å for B", "note": "The lattice lengths are the unstrained crystal's, and the bare levels the strained film's.", "hse06_gap_eV": 5.79, "r2scan_rvv10_gap_without_spin_orbit_coupling_eV": 4.96, "spin_orbit_coupling_included": false, "bare_ionisation_energy_eV": 7.97, "bare_electron_affinity_eV": 2.18}, "fit": "8 cells of BN(110) on 3 of GeTe(110), with [001] along [1-1-2], in 75.0 Å² and 242 atoms; the film is strained by +0.8% and +0.8% in the plane and +0.0% along its normal", "values": {"valence_offset_eV": -3.44, "conduction_offset_eV": 2.07, "work_of_separation_J_per_m2": 0.3, "shortest_distance_across_A": 3.28, "interface_dipole_eV": -0.02, "alignment": "straddling (type I), with the lower conduction edge in GeTe and the higher valence edge in GeTe"}, "standard_errors": {}, "definitions": {"valence_offset_eV": "The film's valence edge less the substrate's.", "conduction_offset_eV": "The film's conduction edge less the substrate's.", "work_of_separation_J_per_m2": "The energy to part the interface into two relaxed slabs, with the film still strained.", "shortest_distance_across_A": "The shortest distance between an atom of the substrate and one of the film.", "interface_dipole_eV": "How far joining raises the film's levels against the substrate's, from where a common vacuum level puts them."}, "search": ["the learned potential PET-MAD, with D3's dispersion, relaxed 32 placings, and has a work of separation of 0.36 J/m² for this one", "GeTe ends, before relaxing and in one cell of its face, in GeTe, GeTe at 2.1 Å", "BN ends, before relaxing and in one cell of its face, in BN, BN at 1.3 Å, BN at 2.6 Å"], "other_endings": [], "bonding": "shortest distance across 3.28 Å (N–Te, the film's atom first); contacts within 1.17 times their covalent radii and 0.7 Å of both atoms' shortest: none", "structure": {"cell_A": [[4.204, 5.945, 0.0], [-8.407, 5.945, 0.0], [0.0, 0.0, 50.4]], "symbols": "Ge Te Ge Te Ge Te Ge Te Ge Te Ge Te Ge Te Ge Te Ge Te Ge Te Ge Te Ge Te Ge Te Ge Te Ge Te Ge Te Ge Te Ge Te Ge Te Ge Te Ge Te Ge Te Ge Te Ge Te Ge Te Ge Te Ge Te Ge Te Ge Te Ge Te Ge Te Ge Te Ge Te B N B N B N B N B N B N B N B N B N B N B N B N B N B N B N B N B N B N B N B N B N B N B N B N B N B N B N B N B N B N B N B N B N B N B N B N B N B N B N B N B N B N B N B N B N B N B N B N B N B N B N B N B N B N B N B N B N B N B N B N B N B N B N B N B N B N B N B N B N B N B N B N B N B N B N B N B N B N B N B N B N B N B N B N B N B N B N B N", "substrate_atoms": 66, "positions_from_the_learned_potential_A": [[-4.2, 6.12, 7.1], [-4.2, 8.83, 6.81], [-2.1, 8.98, 8.7], [-2.1, 5.88, 8.94], [-4.2, 6.14, 11.22], [-4.2, 8.86, 11.14], [-2.1, 8.92, 13.18], [-2.1, 5.94, 13.18], [-4.2, 5.94, 15.28], [-4.2, 8.92, 15.28], [-2.1, 8.92, 17.38], [-2.1, 5.94, 17.38], [-4.2, 5.94, 19.48], [-4.2, 8.92, 19.48], [-2.1, 8.92, 21.58], [-2.1, 5.94, 21.58], [-4.2, 6.14, 23.57], [-4.22, 8.86, 23.57], [-2.09, 9.01, 25.94], [-2.14, 5.89, 25.84], [-4.16, 6.2, 27.75], [-4.19, 8.9, 27.77], [0.0, 0.17, 7.1], [0.0, 2.89, 6.81], [2.11, 3.04, 8.7], [-6.3, 5.88, 8.94], [0.0, 0.19, 11.22], [-0.0, 2.92, 11.14], [-6.31, 8.92, 13.18], [-6.31, 5.94, 13.18], [0.0, 0.0, 15.28], [0.0, 2.97, 15.28], [2.1, 2.97, 17.38], [-6.31, 5.94, 17.38], [0.0, 0.0, 19.48], [0.0, 2.97, 19.48], [2.1, 2.97, 21.58], [-6.31, 5.94, 21.58], [-0.0, 0.2, 23.59], [-0.01, 2.92, 23.61], [2.1, 3.09, 25.98], [-6.29, 5.9, 25.9], [0.0, 0.25, 27.8], [0.04, 2.94, 27.91], [0.0, 6.12, 7.1], [0.0, 8.83, 6.81], [-2.1, 3.04, 8.7], [2.1, 5.88, 8.94], [0.0, 6.14, 11.22], [-0.0, 8.86, 11.14], [-2.1, 2.97, 13.18], [2.1, 5.94, 13.18], [0.0, 5.94, 15.28], [-0.0, 8.92, 15.28], [-2.1, 2.97, 17.38], [2.1, 5.94, 17.38], [0.0, 5.94, 19.48], [-0.0, 8.92, 19.48], [-2.1, 2.97, 21.58], [2.1, 5.94, 21.58], [0.03, 6.13, 23.58], [0.02, 8.86, 23.6], [-2.11, 3.05, 26.06], [2.09, 5.91, 25.85], [-0.04, 6.16, 27.69], [-0.08, 8.86, 27.85], [-2.13, 7.75, 43.37], [-3.55, 7.96, 43.59], [-4.12, 7.16, 42.38], [-3.58, 5.7, 42.36], [-4.12, 4.93, 41.04], [-3.59, 7.91, 41.05], [-4.12, 7.16, 39.79], [-3.59, 5.68, 39.79], [-2.01, 7.91, 38.51], [-3.59, 7.91, 38.51], [-4.12, 7.16, 37.24], [-3.59, 5.68, 37.24], [-4.12, 4.94, 35.96], [-3.59, 7.91, 35.96], [-4.12, 7.16, 34.68], [-3.59, 5.68, 34.68], [-4.11, 4.93, 33.44], [-3.59, 7.91, 33.42], [-4.11, 7.16, 32.11], [-3.57, 5.71, 32.1], [-4.22, 4.79, 31.1], [-3.55, 7.96, 30.89], [-4.23, 4.78, 43.37], [-5.66, 4.99, 43.59], [-2.02, 10.13, 42.38], [-1.48, 8.67, 42.36], [-2.02, 7.9, 41.04], [-5.69, 4.93, 41.05], [-2.01, 10.14, 39.79], [-1.49, 8.65, 39.79], [-4.12, 4.94, 38.51], [-5.69, 4.94, 38.51], [-2.01, 10.14, 37.24], [-1.49, 8.65, 37.24], [-2.01, 7.91, 35.96], [-5.69, 4.94, 35.96], [-2.01, 10.14, 34.68], [-1.49, 8.65, 34.68], [-2.02, 7.9, 33.44], [-5.69, 4.93, 33.41], [-2.02, 10.13, 32.1], [-1.47, 8.68, 32.11], [-2.12, 7.76, 31.1], [-5.65, 4.99, 30.87], [-4.23, 9.24, 43.37], [-5.66, 9.45, 43.59], [-6.22, 8.65, 42.38], [-5.68, 7.18, 42.36], [-6.22, 6.42, 41.04], [-5.69, 9.39, 41.05], [-6.22, 8.65, 39.79], [-5.69, 7.16, 39.79], [-4.12, 9.39, 38.51], [-5.69, 9.39, 38.51], [-6.22, 8.65, 37.24], [-5.69, 7.16, 37.24], [-6.22, 6.42, 35.96], [-5.69, 9.39, 35.96], [-6.22, 8.65, 34.68], [-5.69, 7.16, 34.68], [-6.22, 6.42, 33.43], [-5.69, 9.39, 33.42], [-6.22, 8.66, 32.1], [-5.68, 7.19, 32.1], [-6.32, 6.28, 31.09], [-5.65, 9.45, 30.88], [-6.33, 6.27, 43.37], [-7.76, 6.47, 43.59], [-4.12, 11.62, 42.38], [-3.58, 10.16, 42.36], [-4.12, 9.39, 41.04], [-7.79, 6.42, 41.05], [-4.12, 11.62, 39.79], [-3.59, 10.14, 39.79], [-6.22, 6.42, 38.51], [-7.79, 6.42, 38.51], [-4.12, 11.62, 37.24], [-3.59, 10.14, 37.24], [-4.12, 9.39, 35.96], [-7.79, 6.42, 35.96], [-4.12, 11.62, 34.68], [-3.59, 10.14, 34.68], [-4.12, 9.39, 33.43], [-7.8, 6.42, 33.41], [-4.11, 11.62, 32.1], [-3.58, 10.16, 32.1], [-4.22, 9.24, 31.1], [-7.75, 6.48, 30.86], [2.08, 4.78, 43.37], [0.65, 4.99, 43.59], [0.08, 4.19, 42.38], [0.63, 2.73, 42.36], [0.09, 1.96, 41.04], [0.61, 4.93, 41.05], [0.09, 4.19, 39.79], [0.61, 2.71, 39.79], [2.19, 4.94, 38.51], [0.61, 4.94, 38.51], [0.09, 4.19, 37.24], [0.61, 2.71, 37.24], [0.09, 1.96, 35.96], [0.61, 4.94, 35.96], [0.09, 4.19, 34.68], [0.61, 2.71, 34.68], [0.08, 1.96, 33.44], [0.61, 4.93, 33.41], [0.09, 4.19, 32.1], [0.63, 2.73, 32.11], [-0.02, 1.82, 31.1], [0.66, 5.0, 30.88], [-0.02, 1.81, 43.37], [-1.45, 2.02, 43.59], [2.19, 7.16, 42.38], [2.73, 5.7, 42.36], [2.19, 4.93, 41.04], [-1.49, 1.96, 41.05], [2.19, 7.16, 39.79], [2.72, 5.68, 39.79], [0.09, 1.96, 38.51], [-1.49, 1.96, 38.51], [2.19, 7.16, 37.24], [2.72, 5.68, 37.24], [2.19, 4.94, 35.96], [-1.49, 1.96, 35.96], [2.19, 7.16, 34.68], [2.72, 5.68, 34.68], [2.19, 4.93, 33.44], [-1.49, 1.97, 33.41], [2.19, 7.17, 32.11], [2.73, 5.7, 32.11], [2.09, 4.79, 31.1], [-1.45, 2.02, 30.88], [-0.02, 6.27, 43.37], [-1.45, 6.47, 43.59], [-2.02, 5.68, 42.38], [-1.48, 4.21, 42.36], [-2.02, 3.45, 41.04], [-1.49, 6.42, 41.05], [-2.01, 5.68, 39.79], [-1.49, 4.19, 39.79], [0.09, 6.42, 38.51], [-1.49, 6.42, 38.51], [-2.01, 5.68, 37.24], [-1.49, 4.19, 37.24], [-2.01, 3.45, 35.96], [-1.49, 6.42, 35.96], [-2.01, 5.68, 34.68], [-1.49, 4.19, 34.68], [-2.02, 3.45, 33.44], [-1.49, 6.42, 33.41], [-2.01, 5.68, 32.1], [-1.47, 4.22, 32.1], [-2.12, 3.29, 31.11], [-1.44, 6.48, 30.87], [-2.13, 3.29, 43.37], [-3.55, 3.5, 43.59], [0.08, 8.65, 42.38], [0.63, 7.18, 42.36], [0.09, 6.42, 41.04], [-3.59, 3.45, 41.05], [0.09, 8.65, 39.79], [0.61, 7.16, 39.79], [-2.01, 3.45, 38.51], [-3.59, 3.45, 38.51], [0.09, 8.65, 37.24], [0.61, 7.16, 37.24], [0.09, 6.42, 35.96], [-3.59, 3.45, 35.96], [0.09, 8.65, 34.68], [0.61, 7.16, 34.68], [0.08, 6.42, 33.43], [-3.59, 3.45, 33.42], [0.09, 8.65, 32.11], [0.63, 7.19, 32.11], [-0.01, 6.28, 31.1], [-3.53, 3.51, 30.9]], "relaxed_positions_A": [[-4.2, 6.12, 7.1], [-4.2, 8.83, 6.81], [-2.1, 8.98, 8.7], [-2.1, 5.88, 8.94], [-4.2, 6.14, 11.22], [-4.2, 8.86, 11.14], [-2.1, 8.92, 13.18], [-2.1, 5.94, 13.18], [-4.2, 5.94, 15.28], [-4.2, 8.92, 15.28], [-2.1, 8.92, 17.38], [-2.1, 5.94, 17.38], [-4.2, 5.94, 19.48], [-4.2, 8.92, 19.48], [-2.1, 8.92, 21.58], [-2.1, 5.94, 21.58], [-4.21, 6.19, 23.54], [-4.21, 8.9, 23.61], [-2.11, 9.04, 25.92], [-2.11, 5.91, 25.84], [-4.16, 6.23, 27.73], [-4.18, 8.93, 27.78], [0.0, 0.17, 7.1], [0.0, 2.89, 6.81], [2.11, 3.04, 8.7], [-6.3, 5.88, 8.94], [0.0, 0.19, 11.22], [-0.0, 2.92, 11.14], [-6.31, 8.92, 13.18], [-6.31, 5.94, 13.18], [0.0, 0.0, 15.28], [0.0, 2.97, 15.28], [2.1, 2.97, 17.38], [-6.31, 5.94, 17.38], [0.0, 0.0, 19.48], [0.0, 2.97, 19.48], [2.1, 2.97, 21.58], [-6.31, 5.94, 21.58], [-0.01, 0.25, 23.55], [-0.0, 2.96, 23.63], [2.08, 3.11, 25.98], [-6.27, 5.94, 25.88], [-0.02, 0.26, 27.69], [0.03, 2.95, 27.9], [0.0, 6.12, 7.1], [0.0, 8.83, 6.81], [-2.1, 3.04, 8.7], [2.1, 5.88, 8.94], [0.0, 6.14, 11.22], [-0.0, 8.86, 11.14], [-2.1, 2.97, 13.18], [2.1, 5.94, 13.18], [0.0, 5.94, 15.28], [0.0, 8.92, 15.28], [-2.1, 2.97, 17.38], [2.1, 5.94, 17.38], [0.0, 5.94, 19.48], [0.0, 8.92, 19.48], [-2.1, 2.97, 21.58], [2.1, 5.94, 21.58], [0.0, 6.18, 23.54], [0.02, 8.9, 23.61], [-2.13, 3.07, 26.02], [2.11, 5.94, 25.79], [0.0, 6.17, 27.64], [-0.07, 8.86, 27.81], [-2.12, 7.76, 43.42], [-3.55, 7.97, 43.64], [-4.11, 7.17, 42.43], [-3.57, 5.71, 42.41], [-4.11, 4.94, 41.09], [-3.58, 7.92, 41.1], [-4.11, 7.18, 39.84], [-3.58, 5.69, 39.84], [-2.01, 7.92, 38.56], [-3.58, 7.92, 38.56], [-4.11, 7.18, 37.29], [-3.58, 5.69, 37.29], [-4.11, 4.95, 36.01], [-3.58, 7.92, 36.01], [-4.11, 7.18, 34.73], [-3.58, 5.69, 34.73], [-4.11, 4.94, 33.48], [-3.58, 7.91, 33.47], [-4.11, 7.16, 32.14], [-3.57, 5.7, 32.16], [-4.21, 4.8, 31.13], [-3.55, 7.96, 30.94], [-4.22, 4.79, 43.42], [-5.65, 5.0, 43.64], [-2.01, 10.15, 42.43], [-1.47, 8.68, 42.41], [-2.01, 7.92, 41.09], [-5.68, 4.95, 41.1], [-2.01, 10.15, 39.84], [-1.48, 8.66, 39.84], [-4.11, 4.95, 38.56], [-5.68, 4.95, 38.56], [-2.01, 10.15, 37.29], [-1.48, 8.66, 37.29], [-2.01, 7.92, 36.01], [-5.68, 4.95, 36.01], [-2.01, 10.15, 34.73], [-1.48, 8.66, 34.73], [-2.01, 7.92, 33.47], [-5.69, 4.94, 33.47], [-2.01, 10.14, 32.13], [-1.47, 8.68, 32.15], [-2.11, 7.76, 31.13], [-5.65, 5.0, 30.93], [-4.22, 9.25, 43.42], [-5.65, 9.46, 43.64], [-6.21, 8.66, 42.43], [-5.67, 7.2, 42.41], [-6.21, 6.43, 41.09], [-5.68, 9.4, 41.1], [-6.21, 8.66, 39.84], [-5.68, 7.18, 39.84], [-4.11, 9.41, 38.56], [-5.68, 9.41, 38.56], [-6.21, 8.66, 37.29], [-5.68, 7.18, 37.29], [-6.21, 6.43, 36.01], [-5.68, 9.41, 36.01], [-6.21, 8.66, 34.73], [-5.68, 7.18, 34.73], [-6.22, 6.43, 33.48], [-5.69, 9.4, 33.47], [-6.21, 8.65, 32.13], [-5.67, 7.19, 32.15], [-6.32, 6.28, 31.14], [-5.65, 9.45, 30.93], [-6.32, 6.28, 43.42], [-7.75, 6.49, 43.64], [-4.11, 11.63, 42.43], [-3.57, 10.17, 42.41], [-4.11, 9.4, 41.09], [-7.79, 6.43, 41.1], [-4.11, 11.63, 39.84], [-3.58, 10.15, 39.84], [-6.21, 6.43, 38.56], [-7.79, 6.43, 38.56], [-4.11, 11.63, 37.29], [-3.58, 10.15, 37.29], [-4.11, 9.41, 36.01], [-7.79, 6.43, 36.01], [-4.11, 11.63, 34.73], [-3.58, 10.15, 34.73], [-4.11, 9.4, 33.48], [-7.79, 6.43, 33.46], [-4.11, 11.62, 32.13], [-3.57, 10.16, 32.15], [-4.21, 9.25, 31.12], [-7.75, 6.48, 30.93], [2.09, 4.79, 43.42], [0.66, 5.0, 43.64], [0.09, 4.2, 42.43], [0.63, 2.74, 42.41], [0.09, 1.97, 41.09], [0.62, 4.95, 41.1], [0.1, 4.2, 39.84], [0.62, 2.72, 39.84], [2.2, 4.95, 38.56], [0.62, 4.95, 38.56], [0.1, 4.2, 37.29], [0.62, 2.72, 37.29], [0.1, 1.97, 36.01], [0.62, 4.95, 36.01], [0.1, 4.2, 34.73], [0.62, 2.72, 34.73], [0.09, 1.97, 33.47], [0.62, 4.95, 33.47], [0.09, 4.2, 32.13], [0.63, 2.73, 32.15], [-0.01, 1.83, 31.11], [0.66, 5.0, 30.93], [-0.02, 1.82, 43.42], [-1.44, 2.03, 43.64], [2.19, 7.17, 42.43], [2.74, 5.71, 42.41], [2.2, 4.94, 41.09], [-1.48, 1.97, 41.1], [2.2, 7.18, 39.84], [2.72, 5.69, 39.84], [0.1, 1.97, 38.56], [-1.48, 1.97, 38.56], [2.2, 7.18, 37.29], [2.72, 5.69, 37.29], [2.2, 4.95, 36.01], [-1.48, 1.97, 36.01], [2.2, 7.18, 34.73], [2.72, 5.69, 34.73], [2.19, 4.94, 33.48], [-1.48, 1.97, 33.47], [2.19, 7.17, 32.14], [2.74, 5.71, 32.15], [2.09, 4.79, 31.13], [-1.46, 2.02, 30.94], [-0.02, 6.28, 43.42], [-1.44, 6.49, 43.64], [-2.01, 5.69, 42.43], [-1.47, 4.22, 42.41], [-2.01, 3.46, 41.09], [-1.48, 6.43, 41.1], [-2.01, 5.69, 39.84], [-1.48, 4.2, 39.84], [0.1, 6.43, 38.56], [-1.48, 6.43, 38.56], [-2.01, 5.69, 37.29], [-1.48, 4.2, 37.29], [-2.01, 3.46, 36.01], [-1.48, 6.43, 36.01], [-2.01, 5.69, 34.73], [-1.48, 4.2, 34.73], [-2.01, 3.45, 33.48], [-1.48, 6.43, 33.47], [-2.01, 5.68, 32.14], [-1.46, 4.22, 32.15], [-2.11, 3.31, 31.14], [-1.45, 6.48, 30.93], [-2.12, 3.31, 43.42], [-3.55, 3.51, 43.64], [0.09, 8.66, 42.43], [0.63, 7.2, 42.41], [0.09, 6.43, 41.09], [-3.58, 3.46, 41.1], [0.1, 8.66, 39.84], [0.62, 7.18, 39.84], [-2.01, 3.46, 38.56], [-3.58, 3.46, 38.56], [0.1, 8.66, 37.29], [0.62, 7.18, 37.29], [0.1, 6.43, 36.01], [-3.58, 3.46, 36.01], [0.1, 8.66, 34.73], [0.62, 7.18, 34.73], [0.09, 6.43, 33.48], [-3.59, 3.45, 33.47], [0.09, 8.65, 32.14], [0.63, 7.19, 32.16], [-0.01, 6.29, 31.13], [-3.54, 3.51, 30.95]], "largest_force_eV_per_A": 0.206}, "run_times": ["structure search with the learned potential PET-MAD and D3 (242 atoms): 978 s on 16 vCPUs (Intel Xeon).", "r²SCAN+rVV10 potentials and edges of a bulk crystal in our DFT code, 2 runs (2 atoms): 3 to 5 s each on 16 vCPUs (AMD EPYC).", "HSE06 band edges of a bulk crystal in our DFT code, 2 runs (2 atoms): 5 to 6 s each on 16 vCPUs (AMD EPYC).", "r²SCAN+rVV10 relaxation of a slab in our DFT code, 3 runs (66 to 242 atoms): 65 to 669 s each on 16 vCPUs (AMD EPYC).", "r²SCAN+rVV10 single point of a slab in our DFT code, 3 runs (66 to 242 atoms): 36 to 246 s each on 16 vCPUs (AMD EPYC)."]}